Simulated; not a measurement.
{"material": "I-42d AgAlSe₂(101) on P6₃cm YInO₃(10-10)", "family": "junctions of semiconductors and insulators", "design": {"substrate": "YInO3", "film": "AgAlSe2", "fit": 1}, "method": "One abrupt interface between two stoichiometric slabs in vacuum, at 0 K, with the film strained to the substrate. Indices are on the axes of each space group's standard setting. Each crystal was relaxed beforehand in r²SCAN+rVV10 in VASP. The learned potential PET-MAD ranked its faces and endings, and with D3 chose the arrangement, and but for magnetic metals and some other magnets set the film's thinning and inner displacements and each slab's far face, which DFT holds as they are. r²SCAN+rVV10 in our DFT code (PAW, 480 eV, dipole correction) relaxed up to 6 Å on each side of the interface, and the same atoms of each slab alone, for up to three pairs of endings. The values are those of the pair with the highest work of separation less the cost of its two cuts, which is the potential's less what the bare slabs gain in DFT. Band edges are those of the unstrained bulk crystals in HSE06, plus any spin–orbit shift from r²SCAN in VASP, lined up by the atoms' potentials in each slab's middle, and followed to the interface along any field there.", "check_against_measurements": {"summary": "The valence offsets were compared with published measurements on 103 pairs, whatever face was measured, and the conduction offsets on 40, many of them derived from measured gaps. They were 0.91 and 0.93 eV off (root mean square). Half of the valence offsets were within 0.38 eV, but 19 missed by over 1 eV, and the worst by 3.9 eV. Sorted afterwards, those with a face that is said to be made neutral by a partly filled plane, or with a warning of a field, did no better than predicting no change, and those with a gap of over 6 eV were about 1.2 eV off. The work and the dipole are unchecked. About a fifth of the library was added after this comparison: most of its magnets, ordered alloys and semimetals, every crystal of over 24 atoms, and those with Pr, Nd or a noble gas.", "properties": {"valence offset": {"bar": "missed, with a mean error in a change of 0.92 eV, against a bar of 0.35 and 1.76 for predicting no change", "least_change_taken_as_resolved": "0.95 eV"}, "conduction offset": {"bar": "missed, with a mean error in a change of 0.70 eV, against a bar of 0.35 and 1.42 for predicting no change", "least_change_taken_as_resolved": "0.95 eV"}}}, "known_limit": "Our DFT code often warns that a k-mesh, which is shifted off Γ, lacks the crystal's symmetry. For 107 bulk crystals with that warning, the HSE06 gaps were within 0.1 eV of VASP's. Its effect on the slabs is untested.", "warnings": ["Only those faces of YInO₃ that have small cells were tried, so it may have one of lower energy.", "Nothing tests how far the two crystals would react in time, or whether this interface could be grown. Other faces, endings or oxygen contents can give very different values."], "substrate": {"formula": "YInO3", "space_group": "P6_3cm", "lattice_lengths_A": [6.275, 6.275, 12.263], "face": "(10-10)", "cells_in_the_ending": 1, "outer_planes_before_relaxing": "Y₂In₂O₄, O₂ at 0.3 Å, Y₂In₂O₆ at 2.0 Å", "on_the_relaxed_bare_face": "each element's outermost atom lies at a depth of 0.0 Å for O, 0.2 Å for In and 0.3 Å for Y", "hse06_gap_eV": 3.57, "r2scan_rvv10_gap_without_spin_orbit_coupling_eV": 2.59, "spin_orbit_coupling_included": true, "bare_ionisation_energy_eV": 6.46, "bare_electron_affinity_eV": 2.89}, "film": {"formula": "AgAlSe2", "space_group": "I-42d", "lattice_lengths_A": [5.976, 5.976, 10.875], "face": "(101)", "cells_in_the_ending": 1, "outer_planes_before_relaxing": "Se, Al at 0.5 Å, Se at 1.1 Å, Al at 1.8 Å", "on_the_relaxed_bare_face": "each element's outermost atom lies at a depth of 0.0 Å for Se, 1.1 Å for Al and 2.9 Å for Ag", "note": "The lattice lengths are the unstrained crystal's, and the bare levels the strained film's.", "hse06_gap_eV": 2.31, "r2scan_rvv10_gap_without_spin_orbit_coupling_eV": 1.78, "spin_orbit_coupling_included": true, "bare_ionisation_energy_eV": 6.43, "bare_electron_affinity_eV": 4.12}, "fit": "4 cells of AgAlSe₂(101) on 2 of YInO₃(10-10), with [010] along [0001], in 153.9 Å² and 368 atoms; the film is strained by +2.6% and +1.1% in the plane and −2.0% along its normal", "values": {"valence_offset_eV": 1.83, "conduction_offset_eV": 0.57, "work_of_separation_J_per_m2": 1.0, "shortest_distance_across_A": 1.74, "interface_dipole_eV": 1.81, "alignment": "staggered (type II), with the lower conduction edge in YInO₃ and the higher valence edge in AgAlSe₂"}, "standard_errors": {}, "definitions": {"valence_offset_eV": "The film's valence edge less the substrate's.", "conduction_offset_eV": "The film's conduction edge less the substrate's.", "work_of_separation_J_per_m2": "The energy to part the interface into two relaxed slabs, with the film still strained.", "shortest_distance_across_A": "The shortest distance between an atom of the substrate and one of the film.", "interface_dipole_eV": "How far joining raises the film's levels against the substrate's, from where a common vacuum level puts them."}, "search": ["the learned potential PET-MAD, with D3's dispersion, relaxed 96 placings of 6 pairs of endings, and has a work of separation of 1.03 J/m² for this one", "YInO₃ ends, before relaxing and in one cell of its face, in Y₂In₂O₄, O₂ at 0.3 Å, Y₂In₂O₆ at 2.0 Å", "AgAlSe₂ ends, before relaxing and in one cell of its face, in Se, Al at 0.5 Å, Se at 1.1 Å, Al at 1.8 Å"], "other_endings": ["in the same DFT with YInO₃ ending in Y₂In₂O₄, O₂ at 0.3 Å, Y₂In₂O₄ at 1.9 Å, O₂ at 2.1 Å, which ranks 0.06 J/m² behind: valence offset +0.97 eV, conduction offset −0.29 eV, dipole +0.99 eV and work of separation 0.94 J/m², with a bare ionisation energy of 6.41 eV for YInO₃ and Al–O nearest across (its joined cell's furthest atom, of Al, moved 1.13 Å)", "in the same DFT with YInO₃ ending in Y₂In₂O₆, Y₂In₂O₄ at 1.8 Å, O₂ at 2.0 Å, which ranks 0.12 J/m² behind: valence offset +1.51 eV, conduction offset +0.25 eV, dipole +1.52 eV and work of separation 0.89 J/m², with a bare ionisation energy of 6.43 eV for YInO₃ and Al–O nearest across (its joined cell's furthest atom, of Al, moved 1.11 Å)"], "bonding": "shortest distance across 1.74 Å (Al–O, the film's atom first); contacts within 1.17 times their covalent radii and 0.7 Å of both atoms' shortest: Al–O 3.2 per nm² at 1.74–1.79 Å, Se–O 0.6 per nm² at 1.83 Å, Se–In 1.9 per nm² at 2.47–2.78 Å, Al–In 0.6 per nm² at 2.62 Å, Se–Y 3.2 per nm² at 2.94–3.44 Å", "structure": {"cell_A": [[0.0, 12.263, 0.0], [-12.551, 0.0, 0.0], [0.0, 0.0, 56.0]], "symbols": "O O Y Y In In O O O O Y Y In In O O O O O O O O Y Y In In O O O O O O Y Y In In O O O O Y Y In In O O O O O O O O Y Y In In O O O O O O Y Y In In O O O O Y Y In In O O O O O O O O Y Y O O In In O O O O Y Y In In O O O O Y Y In In O O O O O O O O Y Y In In O O O O O O Y Y In In O O O O Y Y In In O O O O O O O O Y Y In In O O O O O O Y Y In In O O O O Y Y In In O O O O O O O O Y Y In In O O O O O O Y Y In In O O O O Y Y In In O O O O O O O O Y Y O O In In O O O O Y Y In In O O O O Y Y In In O O O O O O O O Y Y In In O O O O Ag Se Ag Se Al Se Al Se Ag Se Ag Se Al Se Al Se Ag Se Ag Se Al Se Al Se Ag Se Ag Se Al Se Al Se Ag Se Ag Se Al Se Al Se Ag Se Ag Se Al Se Al Se Ag Se Ag Se Al Se Al Se Ag Se Ag Se Al Se Al Se Ag Se Ag Se Al Se Al Se Ag Se Ag Se Al Se Al Se Ag Se Ag Se Al Se Al Se Ag Se Ag Se Al Se Al Se Ag Se Ag Se Al Se Al Se Ag Se Ag Se Al Se Al Se Ag Se Ag Se Al Se Al Se Ag Se Ag Se Al Se Al Se", "substrate_atoms": 240, "positions_from_the_learned_potential_A": [[-4.5, 0.9, 7.55], [-1.77, 7.04, 7.55], [-6.35, 5.66, 7.84], [-6.2, 11.8, 7.84], [-4.45, 2.91, 7.76], [-1.83, 9.05, 7.76], [-6.49, 3.37, 7.6], [-6.05, 9.51, 7.6], [-4.17, 4.93, 7.77], [-2.11, 11.06, 7.77], [-3.12, 0.07, 9.39], [-3.15, 6.2, 9.39], [-5.17, 9.0, 9.41], [-1.1, 2.87, 9.41], [-3.11, 8.61, 9.46], [-3.17, 2.48, 9.46], [-5.02, 11.14, 9.54], [-1.26, 5.0, 9.54], [-5.4, 6.9, 9.43], [-0.87, 0.77, 9.43], [-2.17, 11.11, 11.1], [-4.11, 4.98, 11.1], [-12.54, 11.89, 11.31], [-0.01, 5.76, 11.31], [-2.08, 9.01, 11.27], [-4.2, 2.88, 11.27], [-12.52, 9.33, 11.24], [-0.03, 3.2, 11.24], [-2.01, 6.94, 11.44], [-4.27, 0.81, 11.44], [-1.14, 0.8, 12.92], [-5.14, 6.93, 12.92], [-3.14, 5.76, 13.08], [-3.14, 11.89, 13.08], [-1.05, 2.88, 13.08], [-5.23, 9.01, 13.08], [-3.14, 3.23, 13.08], [-3.14, 9.36, 13.08], [-0.96, 4.98, 13.23], [-5.32, 11.11, 13.23], [-0.0, 0.06, 14.89], [-0.0, 6.19, 14.89], [-2.09, 9.01, 14.89], [-4.18, 2.88, 14.89], [-0.0, 8.61, 14.89], [-0.0, 2.48, 14.89], [-1.92, 11.11, 14.89], [-4.36, 4.98, 14.89], [-2.28, 6.93, 14.89], [-4.0, 0.8, 14.89], [-5.32, 11.11, 16.55], [-0.96, 4.98, 16.55], [-3.14, 11.89, 16.7], [-3.14, 5.76, 16.7], [-5.23, 9.01, 16.7], [-1.05, 2.88, 16.7], [-3.14, 9.36, 16.7], [-3.14, 3.23, 16.7], [-5.14, 6.93, 16.86], [-1.14, 0.8, 16.86], [-4.28, 0.8, 18.35], [-2.0, 6.93, 18.35], [-6.28, 5.76, 18.51], [-6.28, 11.89, 18.51], [-4.18, 2.88, 18.51], [-2.09, 9.01, 18.51], [-6.28, 3.23, 18.51], [-6.28, 9.36, 18.51], [-4.1, 4.98, 18.66], [-2.18, 11.11, 18.66], [-3.14, 0.06, 20.32], [-3.14, 6.19, 20.32], [-5.23, 9.01, 20.32], [-1.05, 2.88, 20.32], [-3.14, 8.61, 20.32], [-3.14, 2.48, 20.32], [-5.06, 11.11, 20.32], [-1.22, 4.98, 20.32], [-5.41, 6.93, 20.32], [-0.86, 0.8, 20.32], [-2.18, 11.11, 21.98], [-4.1, 4.98, 21.98], [-0.0, 11.89, 22.13], [-0.0, 5.76, 22.13], [-0.0, 9.36, 22.13], [-0.0, 3.23, 22.13], [-2.09, 9.01, 22.13], [-4.18, 2.88, 22.13], [-2.0, 6.93, 22.29], [-4.28, 0.8, 22.29], [-1.16, 0.82, 23.77], [-5.16, 6.95, 23.82], [-3.16, 5.72, 23.91], [-3.14, 11.87, 23.88], [-1.07, 2.89, 23.96], [-5.28, 9.01, 24.02], [-3.17, 3.2, 23.94], [-3.21, 9.36, 23.87], [-0.96, 4.99, 24.09], [-5.36, 11.1, 24.14], [-6.3, 0.07, 25.73], [-6.22, 6.22, 25.78], [-2.18, 8.95, 25.65], [-4.14, 2.82, 25.81], [-6.19, 8.6, 25.96], [-6.31, 2.47, 25.95], [-1.9, 11.11, 25.66], [-4.42, 4.94, 25.76], [-2.32, 6.87, 25.71], [-4.06, 0.71, 25.76], [-5.43, 11.38, 27.72], [-0.77, 5.12, 27.32], [-3.24, 11.65, 27.35], [-2.92, 5.5, 27.39], [-5.18, 8.89, 27.98], [-0.69, 3.09, 27.65], [-3.4, 9.47, 27.17], [-2.69, 3.28, 27.12], [-4.91, 6.78, 28.04], [-1.46, 0.64, 27.8], [-10.77, 0.9, 7.55], [-8.05, 7.04, 7.55], [-0.07, 5.66, 7.84], [-12.48, 11.8, 7.84], [-10.72, 2.91, 7.76], [-8.1, 9.05, 7.76], [-0.22, 3.37, 7.6], [-12.33, 9.51, 7.6], [-10.44, 4.93, 7.77], [-8.38, 11.06, 7.77], [-9.4, 0.07, 9.39], [-9.43, 6.2, 9.39], [-11.45, 9.0, 9.41], [-7.38, 2.87, 9.41], [-9.38, 8.61, 9.46], [-9.44, 2.48, 9.46], [-11.29, 11.14, 9.54], [-7.53, 5.0, 9.54], [-11.68, 6.9, 9.43], [-7.15, 0.77, 9.43], [-8.44, 11.11, 11.1], [-10.38, 4.98, 11.1], [-6.27, 11.89, 11.31], [-6.28, 5.76, 11.31], [-8.35, 9.01, 11.27], [-10.48, 2.88, 11.27], [-6.24, 9.33, 11.24], [-6.31, 3.2, 11.24], [-8.28, 6.94, 11.44], [-10.54, 0.81, 11.44], [-7.41, 0.8, 12.92], [-11.41, 6.93, 12.92], [-9.41, 5.76, 13.08], [-9.41, 11.89, 13.08], [-7.32, 2.88, 13.08], [-11.5, 9.01, 13.08], [-9.41, 3.23, 13.08], [-9.41, 9.36, 13.08], [-7.23, 4.98, 13.23], [-11.59, 11.11, 13.23], [-6.28, 0.06, 14.89], [-6.28, 6.19, 14.89], [-8.37, 9.01, 14.89], [-10.46, 2.88, 14.89], [-6.28, 8.61, 14.89], [-6.28, 2.48, 14.89], [-8.19, 11.11, 14.89], [-10.63, 4.98, 14.89], [-8.55, 6.93, 14.89], [-10.28, 0.8, 14.89], [-11.59, 11.11, 16.55], [-7.23, 4.98, 16.55], [-9.41, 11.89, 16.7], [-9.41, 5.76, 16.7], [-11.5, 9.01, 16.7], [-7.32, 2.88, 16.7], [-9.41, 9.36, 16.7], [-9.41, 3.23, 16.7], [-11.41, 6.93, 16.86], [-7.41, 0.8, 16.86], [-10.55, 0.8, 18.35], [-8.28, 6.93, 18.35], [-12.55, 5.76, 18.51], [-12.55, 11.89, 18.51], [-10.46, 2.88, 18.51], [-8.37, 9.01, 18.51], [-12.55, 3.23, 18.51], [-12.55, 9.36, 18.51], [-10.37, 4.98, 18.66], [-8.45, 11.11, 18.66], [-9.41, 0.06, 20.32], [-9.41, 6.19, 20.32], [-11.5, 9.01, 20.32], [-7.32, 2.88, 20.32], [-9.41, 8.61, 20.32], [-9.41, 2.48, 20.32], [-11.33, 11.11, 20.32], [-7.5, 4.98, 20.32], [-11.69, 6.93, 20.32], [-7.14, 0.8, 20.32], [-8.45, 11.11, 21.98], [-10.37, 4.98, 21.98], [-6.28, 11.89, 22.13], [-6.28, 5.76, 22.13], [-6.28, 9.36, 22.13], [-6.28, 3.23, 22.13], [-8.37, 9.01, 22.13], [-10.46, 2.88, 22.13], [-8.28, 6.93, 22.29], [-10.55, 0.8, 22.29], [-7.38, 0.85, 23.82], [-11.37, 6.97, 23.74], [-9.42, 5.77, 23.91], [-9.4, 11.88, 23.91], [-7.3, 2.91, 24.0], [-11.45, 9.04, 23.92], [-9.4, 3.24, 23.94], [-9.35, 9.34, 23.97], [-7.21, 4.99, 24.17], [-11.57, 11.13, 24.13], [-0.04, 0.1, 25.73], [-0.02, 6.26, 25.7], [-8.29, 9.0, 25.81], [-10.45, 2.91, 25.73], [-0.1, 8.66, 25.63], [-12.5, 2.44, 25.72], [-8.13, 11.14, 25.73], [-10.65, 5.1, 25.76], [-8.51, 6.89, 25.82], [-10.24, 0.79, 25.78], [-11.75, 11.31, 27.5], [-7.08, 5.33, 27.73], [-9.54, 11.75, 27.39], [-9.36, 5.68, 27.45], [-11.71, 9.32, 27.4], [-7.39, 2.79, 27.73], [-9.73, 9.55, 27.11], [-9.25, 3.47, 27.28], [-11.56, 7.32, 27.88], [-7.58, 0.62, 27.98], [-11.4, 4.7, 47.89], [-0.3, 2.8, 48.45], [-1.59, 4.55, 47.03], [-10.34, 0.45, 46.68], [-12.28, 1.93, 46.36], [-1.62, 6.72, 45.6], [-3.58, 1.85, 45.0], [-11.63, 3.37, 44.51], [-1.12, 4.87, 43.73], [-3.05, 3.16, 43.07], [-11.25, 1.82, 42.4], [-0.75, 6.45, 41.61], [-2.56, 1.84, 41.13], [-10.77, 3.63, 40.5], [-0.16, 4.9, 39.87], [-1.97, 3.38, 39.39], [-10.3, 1.81, 38.6], [-12.23, 0.09, 37.93], [-1.61, 1.82, 37.26], [-9.94, 3.38, 36.48], [-11.74, 4.9, 36.0], [-1.13, 3.63, 35.36], [-3.07, 4.9, 34.74], [-11.15, 0.32, 34.26], [-0.76, 1.72, 33.52], [-2.52, 6.34, 32.97], [-10.74, 4.79, 32.27], [-0.39, 3.59, 31.6], [-2.22, 5.1, 30.96], [-10.25, 0.77, 30.17], [-12.19, 2.18, 29.84], [-1.83, 7.02, 29.66], [-5.12, 7.76, 47.89], [-6.58, 5.87, 48.45], [-7.87, 7.62, 47.03], [-4.07, 3.52, 46.68], [-6.0, 4.99, 46.36], [-7.89, 9.79, 45.6], [-9.86, 4.91, 45.0], [-5.36, 6.44, 44.51], [-7.39, 7.94, 43.73], [-9.32, 6.22, 43.07], [-4.97, 4.88, 42.4], [-7.03, 9.51, 41.61], [-8.83, 4.9, 41.13], [-4.49, 6.69, 40.5], [-6.43, 7.97, 39.87], [-8.24, 6.45, 39.39], [-4.03, 4.87, 38.6], [-5.96, 3.16, 37.93], [-7.88, 4.88, 37.26], [-3.66, 6.45, 36.48], [-5.47, 7.97, 36.0], [-7.4, 6.69, 35.36], [-9.35, 7.97, 34.74], [-4.88, 3.38, 34.26], [-6.77, 5.04, 33.29], [-8.88, 9.37, 32.83], [-4.24, 8.13, 32.04], [-6.34, 6.7, 31.24], [-8.22, 8.08, 30.95], [-4.08, 4.04, 29.95], [-5.89, 5.68, 29.04], [-7.56, 9.53, 29.12], [-11.4, 10.83, 47.89], [-0.3, 8.93, 48.45], [-1.59, 10.68, 47.03], [-10.34, 6.58, 46.68], [-12.28, 8.06, 46.36], [-1.62, 0.59, 45.6], [-3.58, 7.98, 45.0], [-11.63, 9.5, 44.51], [-1.12, 11.0, 43.73], [-3.05, 9.29, 43.07], [-11.25, 7.95, 42.4], [-0.75, 0.31, 41.61], [-2.56, 7.97, 41.13], [-10.77, 9.76, 40.5], [-0.16, 11.03, 39.87], [-1.97, 9.51, 39.39], [-10.3, 7.94, 38.6], [-12.23, 6.22, 37.93], [-1.61, 7.95, 37.26], [-9.94, 9.51, 36.48], [-11.74, 11.03, 36.0], [-1.13, 9.76, 35.36], [-3.07, 11.03, 34.74], [-11.15, 6.45, 34.26], [-0.49, 8.19, 33.21], [-2.55, 12.24, 32.7], [-10.73, 11.18, 32.05], [-12.39, 9.49, 30.88], [-1.9, 10.74, 30.84], [-9.95, 6.43, 30.35], [-12.06, 7.25, 29.55], [-1.61, 0.66, 29.63], [-5.12, 1.63, 47.89], [-6.58, 12.0, 48.45], [-7.87, 1.49, 47.03], [-4.07, 9.65, 46.68], [-6.0, 11.12, 46.36], [-7.89, 3.66, 45.6], [-9.86, 11.05, 45.0], [-5.36, 0.31, 44.51], [-7.39, 1.81, 43.73], [-9.32, 0.09, 43.07], [-4.97, 11.01, 42.4], [-7.03, 3.38, 41.61], [-8.83, 11.03, 41.13], [-4.49, 0.56, 40.5], [-6.43, 1.84, 39.87], [-8.24, 0.32, 39.39], [-4.03, 11.0, 38.6], [-5.96, 9.29, 37.93], [-7.88, 11.01, 37.26], [-3.66, 0.31, 36.48], [-5.47, 1.84, 36.0], [-7.4, 0.56, 35.36], [-9.35, 1.84, 34.74], [-4.88, 9.51, 34.26], [-6.88, 11.03, 33.41], [-8.79, 3.21, 32.97], [-4.45, 2.05, 31.85], [-6.46, 0.29, 31.25], [-8.3, 1.81, 31.12], [-4.06, 10.04, 30.27], [-6.57, 11.81, 28.96], [-7.45, 3.66, 30.05]], "relaxed_positions_A": [[-4.5, 0.9, 7.55], [-1.77, 7.04, 7.55], [-6.35, 5.66, 7.84], [-6.2, 11.8, 7.84], [-4.45, 2.91, 7.76], [-1.83, 9.05, 7.76], [-6.49, 3.37, 7.6], [-6.05, 9.51, 7.6], [-4.17, 4.93, 7.77], [-2.11, 11.06, 7.77], [-3.12, 0.07, 9.39], [-3.15, 6.2, 9.39], [-5.17, 9.0, 9.41], [-1.1, 2.87, 9.41], [-3.11, 8.61, 9.46], [-3.17, 2.48, 9.46], [-5.02, 11.14, 9.54], [-1.26, 5.0, 9.54], [-5.4, 6.9, 9.43], [-0.87, 0.77, 9.43], [-2.17, 11.11, 11.1], [-4.11, 4.98, 11.1], [-12.54, 11.89, 11.31], [-0.01, 5.76, 11.31], [-2.08, 9.01, 11.27], [-4.2, 2.88, 11.27], [-12.52, 9.33, 11.24], [-0.03, 3.2, 11.24], [-2.01, 6.94, 11.44], [-4.27, 0.81, 11.44], [-1.14, 0.8, 12.92], [-5.14, 6.93, 12.92], [-3.14, 5.76, 13.08], [-3.14, 11.89, 13.08], [-1.05, 2.88, 13.08], [-5.23, 9.01, 13.08], [-3.14, 3.23, 13.08], [-3.14, 9.36, 13.08], [-0.96, 4.98, 13.23], [-5.32, 11.11, 13.23], [0.0, 0.06, 14.89], [0.0, 6.19, 14.89], [-2.09, 9.01, 14.89], [-4.18, 2.88, 14.89], [0.0, 8.61, 14.89], [0.0, 2.48, 14.89], [-1.92, 11.11, 14.89], [-4.36, 4.98, 14.89], [-2.28, 6.93, 14.89], [-4.0, 0.8, 14.89], [-5.32, 11.11, 16.55], [-0.96, 4.98, 16.55], [-3.14, 11.89, 16.7], [-3.14, 5.76, 16.7], [-5.23, 9.01, 16.7], [-1.05, 2.88, 16.7], [-3.14, 9.36, 16.7], [-3.14, 3.23, 16.7], [-5.14, 6.93, 16.86], [-1.14, 0.8, 16.86], [-4.28, 0.8, 18.35], [-2.0, 6.93, 18.35], [-6.28, 5.76, 18.51], [-6.28, 11.89, 18.51], [-4.18, 2.88, 18.51], [-2.09, 9.01, 18.51], [-6.28, 3.23, 18.51], [-6.28, 9.36, 18.51], [-4.1, 4.98, 18.66], [-2.18, 11.11, 18.66], [-3.14, 0.06, 20.32], [-3.14, 6.19, 20.32], [-5.23, 9.01, 20.32], [-1.05, 2.88, 20.32], [-3.14, 8.61, 20.32], [-3.14, 2.48, 20.32], [-5.06, 11.11, 20.32], [-1.22, 4.98, 20.32], [-5.41, 6.93, 20.32], [-0.86, 0.8, 20.32], [-2.18, 11.11, 21.98], [-4.1, 4.98, 21.98], [0.0, 11.89, 22.13], [0.0, 5.76, 22.13], [0.0, 9.36, 22.13], [0.0, 3.23, 22.13], [-2.09, 9.01, 22.13], [-4.18, 2.88, 22.13], [-2.0, 6.93, 22.29], [-4.28, 0.8, 22.29], [-1.17, 0.81, 23.75], [-5.16, 6.94, 23.8], [-3.16, 5.72, 23.92], [-3.14, 11.87, 23.89], [-1.07, 2.89, 23.97], [-5.28, 9.01, 24.03], [-3.17, 3.2, 23.94], [-3.21, 9.37, 23.86], [-0.96, 4.99, 24.07], [-5.36, 11.1, 24.12], [-6.3, 0.06, 25.73], [-6.23, 6.22, 25.78], [-2.18, 8.95, 25.64], [-4.15, 2.81, 25.8], [-6.18, 8.58, 25.96], [-6.32, 2.45, 25.94], [-1.89, 11.11, 25.65], [-4.43, 4.93, 25.74], [-2.32, 6.87, 25.71], [-4.06, 0.71, 25.73], [-5.43, 11.43, 27.72], [-0.78, 5.09, 27.29], [-3.25, 11.66, 27.35], [-2.93, 5.48, 27.39], [-5.16, 8.86, 28.01], [-0.71, 3.05, 27.66], [-3.46, 9.49, 27.11], [-2.71, 3.26, 27.13], [-4.86, 6.75, 28.04], [-1.46, 0.59, 27.84], [-10.77, 0.9, 7.55], [-8.05, 7.04, 7.55], [-0.07, 5.66, 7.84], [-12.48, 11.8, 7.84], [-10.72, 2.91, 7.76], [-8.1, 9.05, 7.76], [-0.22, 3.37, 7.6], [-12.33, 9.51, 7.6], [-10.44, 4.93, 7.77], [-8.38, 11.06, 7.77], [-9.4, 0.07, 9.39], [-9.43, 6.2, 9.39], [-11.45, 9.0, 9.41], [-7.38, 2.87, 9.41], [-9.38, 8.61, 9.46], [-9.44, 2.48, 9.46], [-11.29, 11.14, 9.54], [-7.53, 5.0, 9.54], [-11.68, 6.9, 9.43], [-7.15, 0.77, 9.43], [-8.44, 11.11, 11.1], [-10.38, 4.98, 11.1], [-6.27, 11.89, 11.31], [-6.28, 5.76, 11.31], [-8.35, 9.01, 11.27], [-10.48, 2.88, 11.27], [-6.24, 9.33, 11.24], [-6.31, 3.2, 11.24], [-8.28, 6.94, 11.44], [-10.54, 0.81, 11.44], [-7.41, 0.8, 12.92], [-11.41, 6.93, 12.92], [-9.41, 5.76, 13.08], [-9.41, 11.89, 13.08], [-7.32, 2.88, 13.08], [-11.5, 9.01, 13.08], [-9.41, 3.23, 13.08], [-9.41, 9.36, 13.08], [-7.23, 4.98, 13.23], [-11.59, 11.11, 13.23], [-6.28, 0.06, 14.89], [-6.28, 6.19, 14.89], [-8.37, 9.01, 14.89], [-10.46, 2.88, 14.89], [-6.28, 8.61, 14.89], [-6.28, 2.48, 14.89], [-8.19, 11.11, 14.89], [-10.63, 4.98, 14.89], [-8.55, 6.93, 14.89], [-10.28, 0.8, 14.89], [-11.59, 11.11, 16.55], [-7.23, 4.98, 16.55], [-9.41, 11.89, 16.7], [-9.41, 5.76, 16.7], [-11.5, 9.01, 16.7], [-7.32, 2.88, 16.7], [-9.41, 9.36, 16.7], [-9.41, 3.23, 16.7], [-11.41, 6.93, 16.86], [-7.41, 0.8, 16.86], [-10.55, 0.8, 18.35], [-8.28, 6.93, 18.35], [-12.55, 5.76, 18.51], [-12.55, 11.89, 18.51], [-10.46, 2.88, 18.51], [-8.37, 9.01, 18.51], [-12.55, 3.23, 18.51], [-12.55, 9.36, 18.51], [-10.37, 4.98, 18.66], [-8.45, 11.11, 18.66], [-9.41, 0.06, 20.32], [-9.41, 6.19, 20.32], [-11.5, 9.01, 20.32], [-7.32, 2.88, 20.32], [-9.41, 8.61, 20.32], [-9.41, 2.48, 20.32], [-11.33, 11.11, 20.32], [-7.5, 4.98, 20.32], [-11.69, 6.93, 20.32], [-7.14, 0.8, 20.32], [-8.45, 11.11, 21.98], [-10.37, 4.98, 21.98], [-6.28, 11.89, 22.13], [-6.28, 5.76, 22.13], [-6.28, 9.36, 22.13], [-6.28, 3.23, 22.13], [-8.37, 9.01, 22.13], [-10.46, 2.88, 22.13], [-8.28, 6.93, 22.29], [-10.55, 0.8, 22.29], [-7.39, 0.85, 23.8], [-11.38, 6.97, 23.73], [-9.42, 5.77, 23.93], [-9.4, 11.88, 23.92], [-7.31, 2.91, 24.01], [-11.45, 9.04, 23.93], [-9.41, 3.25, 23.93], [-9.35, 9.35, 23.96], [-7.21, 4.98, 24.15], [-11.57, 11.13, 24.11], [-0.04, 0.09, 25.74], [-0.02, 6.26, 25.71], [-8.28, 8.99, 25.81], [-10.46, 2.91, 25.73], [-0.1, 8.65, 25.65], [-12.51, 2.43, 25.71], [-8.12, 11.13, 25.7], [-10.66, 5.09, 25.75], [-8.52, 6.88, 25.78], [-10.24, 0.78, 25.76], [-11.75, 11.31, 27.49], [-7.1, 5.44, 27.75], [-9.55, 11.74, 27.39], [-9.35, 5.7, 27.45], [-11.72, 9.3, 27.44], [-7.39, 2.74, 27.75], [-9.76, 9.55, 27.06], [-9.19, 3.49, 27.21], [-11.55, 7.29, 27.87], [-7.61, 0.6, 27.96], [-11.39, 4.71, 47.91], [-0.29, 2.82, 48.47], [-1.58, 4.56, 47.05], [-10.33, 0.46, 46.7], [-12.27, 1.94, 46.37], [-1.6, 6.74, 45.62], [-3.57, 1.86, 45.02], [-11.62, 3.39, 44.53], [-1.11, 4.88, 43.75], [-3.04, 3.17, 43.09], [-11.23, 1.83, 42.42], [-0.74, 6.46, 41.63], [-2.54, 1.85, 41.15], [-10.76, 3.64, 40.51], [-0.15, 4.91, 39.89], [-1.95, 3.4, 39.41], [-10.29, 1.82, 38.62], [-12.22, 0.1, 37.95], [-1.59, 1.83, 37.28], [-9.92, 3.39, 36.5], [-11.73, 4.91, 36.02], [-1.12, 3.64, 35.38], [-3.06, 4.91, 34.76], [-11.14, 0.33, 34.28], [-0.78, 1.7, 33.59], [-2.51, 6.33, 32.97], [-10.73, 4.8, 32.29], [-0.38, 3.57, 31.62], [-2.21, 5.07, 30.97], [-10.23, 0.75, 30.17], [-12.18, 2.15, 29.87], [-1.81, 6.99, 29.66], [-5.11, 7.78, 47.91], [-6.57, 5.88, 48.47], [-7.86, 7.63, 47.05], [-4.05, 3.53, 46.7], [-5.99, 5.0, 46.37], [-7.88, 9.8, 45.62], [-9.85, 4.93, 45.02], [-5.35, 6.45, 44.53], [-7.38, 7.95, 43.75], [-9.31, 6.23, 43.09], [-4.96, 4.89, 42.42], [-7.01, 9.52, 41.63], [-8.82, 4.91, 41.15], [-4.48, 6.7, 40.51], [-6.42, 7.98, 39.89], [-8.23, 6.46, 39.41], [-4.02, 4.88, 38.62], [-5.95, 3.17, 37.95], [-7.87, 4.89, 37.28], [-3.65, 6.46, 36.5], [-5.45, 7.98, 36.02], [-7.39, 6.7, 35.38], [-9.33, 7.98, 34.76], [-4.87, 3.4, 34.28], [-6.78, 5.05, 33.33], [-8.85, 9.37, 32.84], [-4.23, 8.14, 32.07], [-6.32, 6.69, 31.26], [-8.2, 8.08, 30.96], [-4.09, 4.02, 29.94], [-5.89, 5.7, 29.05], [-7.55, 9.51, 29.09], [-11.39, 10.84, 47.91], [-0.29, 8.95, 48.47], [-1.58, 10.7, 47.05], [-10.33, 6.6, 46.7], [-12.27, 8.07, 46.37], [-1.6, 0.6, 45.62], [-3.57, 7.99, 45.02], [-11.62, 9.52, 44.53], [-1.11, 11.02, 43.75], [-3.04, 9.3, 43.09], [-11.23, 7.96, 42.42], [-0.74, 0.33, 41.63], [-2.54, 7.98, 41.15], [-10.76, 9.77, 40.51], [-0.15, 11.04, 39.89], [-1.95, 9.53, 39.41], [-10.29, 7.95, 38.62], [-12.22, 6.23, 37.95], [-1.59, 7.96, 37.28], [-9.92, 9.52, 36.5], [-11.73, 11.04, 36.02], [-1.12, 9.77, 35.38], [-3.06, 11.04, 34.76], [-11.14, 6.46, 34.28], [-0.49, 8.21, 33.23], [-2.55, 12.25, 32.71], [-10.7, 11.18, 32.08], [-12.37, 9.49, 30.87], [-1.89, 10.75, 30.87], [-9.93, 6.45, 30.36], [-12.04, 7.25, 29.55], [-1.63, 0.68, 29.66], [-5.11, 1.65, 47.91], [-6.57, 12.01, 48.47], [-7.86, 1.5, 47.05], [-4.05, 9.66, 46.7], [-5.99, 11.13, 46.37], [-7.88, 3.67, 45.62], [-9.85, 11.06, 45.02], [-5.35, 0.32, 44.53], [-7.38, 1.82, 43.75], [-9.31, 0.1, 43.09], [-4.96, 11.03, 42.42], [-7.01, 3.39, 41.63], [-8.82, 11.04, 41.15], [-4.48, 0.57, 40.51], [-6.42, 1.85, 39.89], [-8.23, 0.33, 39.41], [-4.02, 11.02, 38.62], [-5.95, 9.3, 37.95], [-7.87, 11.03, 37.28], [-3.65, 0.33, 36.5], [-5.45, 1.85, 36.02], [-7.39, 0.57, 35.38], [-9.33, 1.85, 34.76], [-4.87, 9.53, 34.28], [-6.87, 11.05, 33.45], [-8.77, 3.21, 32.98], [-4.53, 2.12, 31.88], [-6.44, 0.3, 31.24], [-8.28, 1.81, 31.13], [-4.02, 10.01, 30.26], [-6.58, 11.81, 28.96], [-7.5, 3.69, 30.02]], "largest_force_eV_per_A": 0.055}, "run_times": ["structure search with the learned potential PET-MAD and D3 (368 atoms): 1,837 s on 16 vCPUs (AMD EPYC).", "r²SCAN+rVV10 potentials and edges of a bulk crystal in our DFT code, 2 runs (8 to 30 atoms): 6 to 14 s each on 16 vCPUs (AMD EPYC, Intel Xeon).", "HSE06 band edges of a bulk crystal in our DFT code (30 atoms): 16 s on 60 vCPUs (AMD EPYC).", "HSE06 band edges of a bulk crystal in our DFT code (8 atoms): 9 s on 16 vCPUs (AMD EPYC).", "r²SCAN+rVV10 relaxation of a slab in our DFT code, 3 runs (368 atoms): 1,197 to 3,135 s each on 60 vCPUs (Intel Xeon).", "r²SCAN+rVV10 single point of a slab in our DFT code, 3 runs (368 atoms): 677 to 1,094 s each on 60 vCPUs (Intel Xeon).", "r²SCAN+rVV10 relaxation of a slab in our DFT code, 4 runs (128 to 240 atoms): 115 to 808 s each on 16 vCPUs (Intel Xeon).", "r²SCAN+rVV10 single point of a slab in our DFT code, 4 runs (128 to 240 atoms): 189 to 336 s each on 16 vCPUs (Intel Xeon)."]}